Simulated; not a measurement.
{"formula": "Ca2ScPt7Si3", "space_group": "I-4m2", "property": "Bader charges", "method": {"name": "r²SCAN, with Bader's analysis of the density", "program": "our DFT code", "known_error": "In our tests on over 100 crystals, our DFT code's and VASP's mean charges of an element differed by 0.01 e in the median, and by about 0.3 e at most, in perchlorates, where our DFT code's match a calculation with all the electrons."}, "notes": ["Sites are numbered by element in the order of the structure's list, and are given only where an element's atoms differ by 0.05 e or more.", "A Bader charge is not an oxidation state: in a salt it's usually smaller, and in an alloy it also counts how the atoms share the space.", "Our own script averages the atoms' charges, and gives any maximum of the density on a bond between two like atoms of a non-metal or metalloid to those atoms.", "Electrons between the atoms, as in an electride, count as an atom's unless the density has a maximum there.", "The values leave out spin–orbit coupling."], "values": {"mean_charges_e": {"Ca": 1.45, "Sc": 1.74, "Pt": -1.18, "Si": 1.2}, "charges_of_unlike_sites_e": {"Pt1": -0.69, "Pt2": -1.78, "Pt3": -0.99, "Pt4": -1.01}, "mean_basin_volumes_Å3": {"Ca": 12.5, "Sc": 9.4, "Pt": 22.7, "Si": 11.0}}, "structure": {"cell": {"a": 4.048, "c": 27.673}, "sites": [["Ca", "4e", 0, 0, 0.1646], ["Sc", "2a", 0, 0, 0], ["Pt", "2b", 0, 0, 0.5], ["Pt", "4e", 0, 0, 0.2934], ["Pt", "4f", 0, 0.5, 0.0729], ["Pt", "4f", 0, 0.5, 0.5731], ["Si", "2c", 0, 0.5, 0.25], ["Si", "4e", 0, 0, 0.3793]], "relaxed_in": "r²SCAN", "starting_structure": "a guess, made by putting other elements into another crystal's structure, and relaxing or resizing it with learned potentials"}, "ground_state": {"method": "r²SCAN", "program": "our DFT code", "energy_above_hull_meV_per_atom": 0, "magnetic_order": "none"}, "run_times": {"this_property": ["Our DFT code, r²SCAN single point with Bader charges (13 atoms, 400 k-points): 65 s on 4 vCPUs (AMD EPYC)."]}}